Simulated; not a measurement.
{"material": "P6₃/mmc MoTe₂(0001) on R-3c AlF₃(0001)", "family": "junctions of semiconductors and insulators", "design": {"substrate": "AlF3", "film": "MoTe2", "fit": 1}, "method": "One abrupt interface between two stoichiometric slabs in vacuum, at 0 K, with the film strained to the substrate. Indices are on the axes of each space group's standard setting. Each crystal was relaxed beforehand in r²SCAN+rVV10 in VASP. The learned potential PET-MAD ranked its faces and endings, and with D3 chose the arrangement, and but for magnetic metals and some other magnets set the film's thinning and inner displacements and each slab's far face, which DFT holds as they are. r²SCAN+rVV10 in our DFT code (PAW, 480 eV, dipole correction) relaxed up to 6 Å on each side of the interface, and the same atoms of each slab alone, for up to three pairs of endings. The values are those of the pair with the highest work of separation less the cost of its two cuts, which is the potential's less what the bare slabs gain in DFT. Band edges are those of the unstrained bulk crystals in HSE06, plus any spin–orbit shift from r²SCAN in VASP, lined up by the atoms' potentials in each slab's middle, and followed to the interface along any field there.", "check_against_measurements": {"summary": "The valence offsets were compared with published measurements on 103 pairs, whatever face was measured, and the conduction offsets on 40, many of them derived from measured gaps. They were 0.91 and 0.93 eV off (root mean square). Half of the valence offsets were within 0.38 eV, but 19 missed by over 1 eV, and the worst by 3.9 eV. Sorted afterwards, those with a face that is said to be made neutral by a partly filled plane, or with a warning of a field, did no better than predicting no change, and those with a gap of over 6 eV were about 1.2 eV off. The work and the dipole are unchecked. About a fifth of the library was added after this comparison: most of its magnets, ordered alloys and semimetals, every crystal of over 24 atoms, and those with Pr, Nd or a noble gas.", "properties": {"valence offset": {"bar": "missed, with a mean error in a change of 0.92 eV, against a bar of 0.35 and 1.76 for predicting no change", "least_change_taken_as_resolved": "0.95 eV"}, "conduction offset": {"bar": "missed, with a mean error in a change of 0.70 eV, against a bar of 0.35 and 1.42 for predicting no change", "least_change_taken_as_resolved": "0.95 eV"}}}, "known_limit": "Our DFT code often warns that a k-mesh, which is shifted off Γ, lacks the crystal's symmetry. For 107 bulk crystals with that warning, the HSE06 gaps were within 0.1 eV of VASP's. Its effect on the slabs is untested.", "warnings": ["Nothing tests how far the two crystals would react in time, or whether this interface could be grown. Other faces, endings or oxygen contents can give very different values."], "caution": "Some of these results are doubtful; see the notes after them.", "substrate": {"formula": "AlF3", "space_group": "R-3c", "lattice_lengths_A": [4.795, 4.795, 12.48], "face": "(0001)", "cells_in_the_ending": 2, "outer_planes_before_relaxing": "F₃, Al₂ at 1.0 Å, F₆ at 2.1 Å", "on_the_relaxed_bare_face": "each element's outermost atom lies at a depth of 0.0 Å for F and 1.4 Å for Al", "hse06_gap_eV": 10.75, "r2scan_rvv10_gap_without_spin_orbit_coupling_eV": 9.22, "spin_orbit_coupling_included": false, "bare_ionisation_energy_eV": 14.47, "bare_electron_affinity_eV": 3.72}, "film": {"formula": "MoTe2", "space_group": "P6_3/mmc", "lattice_lengths_A": [3.546, 3.546, 14.239], "face": "(0001)", "cells_in_the_ending": 1, "outer_planes_before_relaxing": "Te, Mo at 1.8 Å", "on_the_relaxed_bare_face": "each element's outermost atom lies at a depth of 0.0 Å for Te and 1.8 Å for Mo", "note": "The lattice lengths are the unstrained crystal's, and the bare levels the strained film's.", "hse06_gap_eV": 1.21, "r2scan_rvv10_gap_without_spin_orbit_coupling_eV": 0.9, "spin_orbit_coupling_included": true, "bare_ionisation_energy_eV": 5.21, "bare_electron_affinity_eV": 4.0}, "fit": "7 cells of MoTe₂(0001) on 4 of AlF₃(0001), with [41-50] along [1-210], in 79.7 Å² and 228 atoms; the film is strained by +2.2% and +2.2% in the plane and −1.4% along its normal", "values": {"valence_offset_eV": 9.12, "conduction_offset_eV": -0.42, "work_of_separation_J_per_m2": 0.17, "shortest_distance_across_A": 3.15, "interface_dipole_eV": -0.14, "alignment": "straddling (type I), with the lower conduction edge in MoTe₂ and the higher valence edge in MoTe₂"}, "standard_errors": {}, "definitions": {"valence_offset_eV": "The film's valence edge less the substrate's.", "conduction_offset_eV": "The film's conduction edge less the substrate's.", "work_of_separation_J_per_m2": "The energy to part the interface into two relaxed slabs, with the film still strained.", "shortest_distance_across_A": "The shortest distance between an atom of the substrate and one of the film.", "interface_dipole_eV": "How far joining raises the film's levels against the substrate's, from where a common vacuum level puts them."}, "search": ["the learned potential PET-MAD, with D3's dispersion, relaxed 64 placings of 2 pairs of endings, and has a work of separation of 0.33 J/m² for this one", "AlF₃(0001) is made neutral by a partly filled outer plane, and ends, before relaxing and in 2 cells of its face, in F₃, Al₂ at 1.0 Å, F₆ at 2.1 Å", "MoTe₂ ends, before relaxing and in one cell of its face, in Te, Mo at 1.8 Å"], "other_endings": ["in the same DFT with AlF₃ ending in F, Al at 1.0 Å, F₅ at 2.1 Å, which ranks 0.03 J/m² behind: valence offset +8.05 eV, conduction offset −1.49 eV, dipole −0.11 eV and work of separation 0.10 J/m², with a bare ionisation energy of 13.37 eV for AlF₃ and Te–F nearest across (its joined cell's furthest atom, of F, moved 1.48 Å; less sure, for a rearranged joined cell and a rearranged bare slab)"], "bonding": "shortest distance across 3.15 Å (Te–F, the film's atom first); contacts within 1.17 times their covalent radii and 0.7 Å of both atoms' shortest: none", "structure": {"cell_A": [[-9.59, 0.0, 0.0], [4.795, -8.305, 0.0], [0.0, 0.0, 60.48]], "symbols": "F F F Al Al F F F F F F Al Al F F F F F F Al Al F F F F F F Al Al F F F F F F Al Al F F F F F F Al Al F F F F F F Al Al F F F F F F Al Al F F F F F F Al Al F F F F F F Al Al F F F F F F Al Al F F F F F F Al Al F F F F F F Al Al F F F F F F Al Al F F F F F F Al Al F F F F F F Al Al F F F F F F Al Al F F F F F F Al Al F F F Te Mo Te Te Mo Te Te Mo Te Te Mo Te Te Mo Te Te Mo Te Te Mo Te Te Mo Te Te Mo Te Te Mo Te Te Mo Te Te Mo Te Te Mo Te Te Mo Te Te Mo Te Te Mo Te Te Mo Te Te Mo Te Te Mo Te Te Mo Te Te Mo Te Te Mo Te Te Mo Te Te Mo Te Te Mo Te Te Mo Te Te Mo Te Te Mo Te", "substrate_atoms": 144, "positions_from_the_learned_potential_A": [[-4.76, -2.75, 6.95], [-1.06, -4.08, 7.55], [0.32, -1.86, 7.16], [-4.78, -2.74, 8.56], [-0.17, -2.9, 8.33], [-1.51, -2.47, 9.45], [0.56, -4.13, 9.48], [-1.46, -5.79, 9.51], [-3.9, -6.66, 9.36], [-4.33, -4.22, 9.35], [0.88, -1.7, 9.53], [-2.36, -1.34, 10.51], [-4.87, -5.57, 10.49], [-0.95, -4.41, 11.55], [-2.9, -2.76, 11.53], [-0.93, -1.12, 11.57], [-5.74, -4.39, 11.53], [-5.27, -6.93, 11.57], [-3.38, -5.26, 11.5], [-2.41, -4.15, 12.58], [-9.58, -0.0, 12.6], [0.96, -3.88, 13.63], [0.48, -1.38, 13.63], [-1.44, -3.04, 13.63], [-3.84, -3.88, 13.63], [-1.91, -5.54, 13.63], [-3.84, -7.19, 13.63], [0.0, -2.77, 14.67], [-4.8, -2.77, 14.67], [-0.96, -1.66, 15.71], [-0.48, -4.15, 15.71], [1.44, -2.5, 15.71], [-3.35, -5.81, 15.71], [-5.28, -4.15, 15.71], [-3.35, -2.5, 15.71], [-2.4, -1.38, 16.75], [-4.8, -5.54, 16.75], [-6.24, -5.26, 17.79], [-4.31, -6.92, 17.79], [0.96, -4.43, 17.79], [-1.44, -5.26, 17.79], [-1.91, -2.77, 17.79], [-3.84, -4.43, 17.79], [0.0, -0.0, 18.83], [-2.4, -4.15, 18.83], [1.44, -3.04, 19.87], [-0.48, -1.38, 19.87], [-5.75, -3.88, 19.87], [-3.35, -3.04, 19.87], [-2.88, -5.54, 19.87], [-0.96, -3.88, 19.87], [-0.0, -2.78, 20.89], [-4.8, -2.76, 20.87], [-3.85, -6.7, 21.98], [-4.29, -4.12, 21.93], [0.94, -1.64, 21.98], [-1.46, -2.52, 21.96], [0.46, -4.16, 22.03], [-1.48, -5.81, 21.94], [-4.72, -5.49, 22.96], [-2.43, -1.41, 22.95], [-5.7, -4.35, 24.09], [-5.35, -6.82, 24.14], [-3.32, -5.24, 23.99], [-0.93, -4.61, 24.15], [-2.94, -2.76, 24.02], [-0.92, -1.17, 24.02], [2.34, -4.15, 24.79], [-2.31, -4.01, 25.14], [-3.15, -4.75, 26.38], [2.22, -4.1, 26.41], [-1.27, -2.98, 25.99], [-2.36, -6.9, 6.95], [1.33, -8.23, 7.55], [2.72, -6.01, 7.16], [-2.38, -6.89, 8.56], [2.22, -7.05, 8.33], [0.88, -6.62, 9.45], [2.95, -8.28, 9.48], [-3.86, -1.64, 9.51], [-6.3, -2.5, 9.36], [-6.73, -0.06, 9.35], [3.28, -5.86, 9.53], [0.04, -5.49, 10.51], [-7.27, -1.41, 10.49], [-3.35, -0.26, 11.55], [-0.5, -6.91, 11.53], [1.46, -5.27, 11.57], [-8.13, -0.23, 11.53], [-7.67, -2.78, 11.57], [-5.78, -1.11, 11.5], [-0.01, -8.3, 12.58], [-7.18, -4.15, 12.6], [3.35, -8.03, 13.63], [2.88, -5.54, 13.63], [0.96, -7.19, 13.63], [-1.44, -8.03, 13.63], [-4.31, -1.38, 13.63], [-6.24, -3.04, 13.63], [2.4, -6.92, 14.67], [-2.4, -6.92, 14.67], [1.44, -5.81, 15.71], [-2.88, -0.0, 15.71], [3.84, -6.65, 15.71], [-5.75, -1.66, 15.71], [-7.68, -0.0, 15.71], [-0.96, -6.65, 15.71], [-0.0, -5.54, 16.75], [-7.19, -1.38, 16.75], [-8.63, -1.11, 17.79], [-6.71, -2.77, 17.79], [-1.44, -0.27, 17.79], [-3.84, -1.11, 17.79], [0.48, -6.92, 17.79], [-6.24, -0.27, 17.79], [2.4, -4.15, 18.83], [-4.8, -0.0, 18.83], [3.84, -7.19, 19.87], [1.91, -5.54, 19.87], [-3.35, -8.03, 19.87], [-0.96, -7.19, 19.87], [-5.28, -1.38, 19.87], [1.44, -8.03, 19.87], [2.41, -6.92, 20.89], [-2.4, -6.92, 20.87], [-6.25, -2.55, 21.98], [-6.68, -0.0, 21.92], [-6.23, -5.79, 22.01], [0.97, -6.66, 21.94], [-1.88, -0.0, 21.97], [-3.89, -1.62, 21.96], [-7.16, -1.36, 22.93], [-0.06, -5.64, 22.98], [-8.07, -0.2, 24.07], [-7.79, -2.69, 24.07], [-5.81, -1.14, 24.06], [-3.21, -0.23, 24.08], [-0.5, -7.09, 23.94], [1.44, -5.4, 24.06], [-4.8, -8.29, 24.82], [-4.67, -0.12, 25.1], [-4.46, -1.5, 26.05], [-4.72, -8.25, 26.44], [0.29, -7.23, 26.26], [-4.63, -8.08, 53.53], [2.9, -7.68, 51.76], [-4.63, -8.08, 50.0], [2.91, -7.68, 46.62], [-4.63, -8.08, 44.85], [2.9, -7.68, 43.08], [-4.64, -8.08, 39.6], [2.89, -7.69, 37.83], [-4.65, -8.08, 36.06], [2.93, -7.66, 32.68], [-4.61, -8.07, 30.92], [2.92, -7.66, 29.15], [-1.21, -6.89, 53.53], [-3.26, -6.49, 51.76], [-1.21, -6.89, 50.0], [-3.26, -6.5, 46.62], [-1.21, -6.89, 44.85], [-3.26, -6.5, 43.08], [-1.22, -6.9, 39.6], [-3.27, -6.5, 37.83], [-1.22, -6.9, 36.06], [-3.24, -6.49, 32.69], [-1.17, -6.87, 30.93], [-3.23, -6.48, 29.17], [-3.95, -4.52, 53.53], [-6.0, -4.12, 51.76], [-3.95, -4.52, 50.0], [-6.0, -4.12, 46.62], [-3.95, -4.52, 44.85], [-6.0, -4.12, 43.08], [-3.96, -4.53, 39.6], [-6.01, -4.13, 37.83], [-3.96, -4.52, 36.06], [-5.97, -4.11, 32.69], [-3.9, -4.49, 30.93], [-5.95, -4.11, 29.19], [2.22, -5.7, 53.53], [0.16, -5.31, 51.76], [2.22, -5.71, 50.0], [0.17, -5.31, 46.62], [2.22, -5.71, 44.85], [0.16, -5.31, 43.08], [2.21, -5.71, 39.6], [0.15, -5.31, 37.83], [2.2, -5.71, 36.06], [0.19, -5.29, 32.69], [2.24, -5.69, 30.92], [0.19, -5.29, 29.15], [-0.52, -3.33, 53.53], [-2.58, -2.93, 51.76], [-0.52, -3.33, 50.0], [-2.57, -2.94, 46.62], [-0.52, -3.33, 44.85], [-2.58, -2.94, 43.08], [-0.53, -3.34, 39.6], [-2.59, -2.94, 37.83], [-0.54, -3.34, 36.06], [-2.55, -2.91, 32.7], [-0.5, -3.31, 30.92], [-2.55, -2.92, 29.15], [-3.26, -0.96, 53.53], [-5.32, -0.56, 51.76], [-3.26, -0.96, 50.0], [-5.31, -0.56, 46.62], [-3.26, -0.96, 44.85], [-5.32, -0.56, 43.08], [-3.27, -0.97, 39.6], [-5.33, -0.57, 37.83], [-3.28, -0.96, 36.06], [-5.29, -0.55, 32.69], [-3.23, -0.95, 30.92], [-5.29, -0.55, 29.16], [-6.69, -2.14, 53.53], [0.85, -1.75, 51.76], [-6.69, -2.15, 50.0], [0.85, -1.75, 46.62], [-6.69, -2.15, 44.85], [0.85, -1.75, 43.08], [-6.7, -2.15, 39.6], [0.84, -1.75, 37.83], [-6.7, -2.15, 36.06], [0.88, -1.73, 32.69], [-6.66, -2.13, 30.93], [0.88, -1.75, 29.16]], "relaxed_positions_A": [[-4.76, -2.75, 6.95], [-1.06, -4.08, 7.55], [0.32, -1.86, 7.16], [-4.78, -2.74, 8.56], [-0.17, -2.9, 8.33], [-1.51, -2.47, 9.45], [0.56, -4.13, 9.48], [-1.46, -5.79, 9.51], [-3.9, -6.66, 9.36], [-4.33, -4.22, 9.35], [0.88, -1.7, 9.53], [-2.36, -1.34, 10.51], [-4.87, -5.57, 10.49], [-0.95, -4.41, 11.55], [-2.9, -2.76, 11.53], [-0.93, -1.12, 11.57], [-5.74, -4.39, 11.53], [-5.27, -6.93, 11.57], [-3.38, -5.26, 11.5], [-2.41, -4.15, 12.58], [-9.58, -0.0, 12.6], [0.96, -3.88, 13.63], [0.48, -1.38, 13.63], [-1.44, -3.04, 13.63], [-3.84, -3.88, 13.63], [-1.91, -5.54, 13.63], [-3.84, -7.19, 13.63], [0.0, -2.77, 14.67], [-4.8, -2.77, 14.67], [-0.96, -1.66, 15.71], [-0.48, -4.15, 15.71], [1.44, -2.5, 15.71], [-3.35, -5.81, 15.71], [-5.28, -4.15, 15.71], [-3.35, -2.5, 15.71], [-2.4, -1.38, 16.75], [-4.8, -5.54, 16.75], [-6.24, -5.26, 17.79], [-4.31, -6.92, 17.79], [0.96, -4.43, 17.79], [-1.44, -5.26, 17.79], [-1.91, -2.77, 17.79], [-3.84, -4.43, 17.79], [0.0, 0.0, 18.83], [-2.4, -4.15, 18.83], [1.44, -3.04, 19.87], [-0.48, -1.38, 19.87], [-5.75, -3.88, 19.87], [-3.35, -3.04, 19.87], [-2.88, -5.54, 19.87], [-0.96, -3.88, 19.87], [0.0, -2.79, 20.93], [-4.8, -2.76, 20.9], [-3.86, -6.68, 21.95], [-4.32, -4.13, 21.93], [0.96, -1.66, 21.98], [-1.46, -2.5, 21.93], [0.45, -4.17, 22.01], [-1.47, -5.8, 21.93], [-4.72, -5.5, 23.01], [-2.42, -1.39, 22.96], [-5.73, -4.39, 24.11], [-5.3, -6.85, 24.13], [-3.3, -5.23, 23.96], [-0.94, -4.6, 24.15], [-2.91, -2.77, 23.98], [-0.92, -1.12, 23.97], [2.33, -4.17, 24.87], [-2.25, -3.92, 25.19], [-3.15, -4.66, 26.34], [2.15, -4.11, 26.47], [-1.17, -2.85, 25.88], [-2.36, -6.9, 6.95], [1.33, -8.23, 7.55], [2.72, -6.01, 7.16], [-2.38, -6.89, 8.56], [2.22, -7.05, 8.33], [0.88, -6.62, 9.45], [2.95, -8.28, 9.48], [-3.86, -1.64, 9.51], [-6.3, -2.5, 9.36], [-6.73, -0.06, 9.35], [3.28, -5.86, 9.53], [0.04, -5.49, 10.51], [-7.27, -1.41, 10.49], [-3.35, -0.26, 11.55], [-0.5, -6.91, 11.53], [1.46, -5.27, 11.57], [-8.13, -0.23, 11.53], [-7.67, -2.78, 11.57], [-5.78, -1.11, 11.5], [-0.01, -8.3, 12.58], [-7.18, -4.15, 12.6], [3.35, -8.03, 13.63], [2.88, -5.54, 13.63], [0.96, -7.19, 13.63], [-1.44, -8.03, 13.63], [-4.31, -1.38, 13.63], [-6.24, -3.04, 13.63], [2.4, -6.92, 14.67], [-2.4, -6.92, 14.67], [1.44, -5.81, 15.71], [-2.88, 0.0, 15.71], [3.84, -6.65, 15.71], [-5.75, -1.66, 15.71], [-7.68, 0.0, 15.71], [-0.96, -6.65, 15.71], [0.0, -5.54, 16.75], [-7.19, -1.38, 16.75], [-8.63, -1.11, 17.79], [-6.71, -2.77, 17.79], [-1.44, -0.27, 17.79], [-3.84, -1.11, 17.79], [0.48, -6.92, 17.79], [-6.24, -0.27, 17.79], [2.4, -4.15, 18.83], [-4.8, 0.0, 18.83], [3.84, -7.19, 19.87], [1.91, -5.54, 19.87], [-3.35, -8.03, 19.87], [-0.96, -7.19, 19.87], [-5.28, -1.38, 19.87], [1.44, -8.03, 19.87], [2.41, -6.91, 20.92], [-2.41, -6.92, 20.91], [-6.25, -2.51, 21.97], [-6.7, -0.01, 21.93], [-6.22, -5.81, 22.01], [0.96, -6.65, 21.93], [-1.88, -0.01, 21.93], [-3.87, -1.62, 21.94], [-7.16, -1.36, 22.98], [-0.06, -5.65, 23.03], [-8.1, -0.23, 24.08], [-7.75, -2.72, 24.07], [-5.8, -1.13, 24.08], [-3.23, -0.21, 24.02], [-0.51, -7.1, 23.92], [1.44, -5.38, 24.05], [-4.81, -8.31, 24.9], [-4.63, -0.13, 25.13], [-4.33, -1.55, 25.97], [-4.75, -8.25, 26.5], [0.39, -7.19, 26.2], [-4.58, -8.06, 53.77], [2.95, -7.66, 52.0], [-4.58, -8.06, 50.24], [2.96, -7.66, 46.86], [-4.58, -8.06, 45.09], [2.96, -7.66, 43.32], [-4.59, -8.06, 39.84], [2.95, -7.67, 38.07], [-4.59, -8.06, 36.3], [2.93, -7.67, 32.74], [-4.61, -8.08, 30.98], [2.92, -7.67, 29.22], [-1.15, -6.87, 53.77], [-3.21, -6.47, 52.0], [-1.16, -6.87, 50.24], [-3.21, -6.48, 46.86], [-1.15, -6.87, 45.09], [-3.21, -6.48, 43.32], [-1.16, -6.88, 39.84], [-3.22, -6.48, 38.07], [-1.17, -6.88, 36.3], [-3.23, -6.5, 32.75], [-1.18, -6.89, 30.99], [-3.23, -6.5, 29.22], [-3.89, -4.5, 53.77], [-5.95, -4.1, 52.0], [-3.9, -4.5, 50.24], [-5.95, -4.1, 46.86], [-3.89, -4.5, 45.09], [-5.95, -4.1, 43.32], [-3.9, -4.5, 39.84], [-5.96, -4.11, 38.07], [-3.91, -4.5, 36.3], [-5.97, -4.12, 32.75], [-3.9, -4.52, 31.0], [-5.94, -4.12, 29.24], [2.27, -5.68, 53.77], [0.21, -5.29, 52.0], [2.27, -5.68, 50.24], [0.22, -5.29, 46.86], [2.27, -5.69, 45.09], [0.22, -5.29, 43.32], [2.26, -5.69, 39.84], [0.21, -5.29, 38.07], [2.26, -5.69, 36.3], [0.19, -5.3, 32.75], [2.24, -5.69, 30.98], [0.18, -5.3, 29.22], [-0.47, -3.31, 53.77], [-2.53, -2.91, 52.0], [-0.47, -3.31, 50.24], [-2.52, -2.92, 46.86], [-0.47, -3.31, 45.09], [-2.52, -2.92, 43.32], [-0.48, -3.32, 39.84], [-2.53, -2.92, 38.07], [-0.48, -3.32, 36.3], [-2.55, -2.92, 32.76], [-0.5, -3.32, 30.99], [-2.55, -2.93, 29.23], [-3.21, -0.94, 53.77], [-5.27, -0.54, 52.0], [-3.21, -0.94, 50.24], [-5.26, -0.54, 46.86], [-3.21, -0.94, 45.09], [-5.26, -0.54, 43.32], [-3.22, -0.95, 39.84], [-5.27, -0.55, 38.07], [-3.22, -0.94, 36.3], [-5.29, -0.56, 32.76], [-3.24, -0.95, 30.98], [-5.3, -0.56, 29.23], [-6.63, -2.12, 53.77], [0.9, -1.73, 52.0], [-6.64, -2.13, 50.24], [0.9, -1.73, 46.86], [-6.63, -2.13, 45.09], [0.9, -1.73, 43.32], [-6.64, -2.13, 39.84], [0.89, -1.73, 38.07], [-6.65, -2.13, 36.3], [0.87, -1.74, 32.75], [-6.66, -2.14, 30.99], [0.88, -1.76, 29.22]], "largest_force_eV_per_A": 0.056}, "notes_on_the_results": {"warnings": ["AlF₃'s bare levels, and so the dipole, are those of its partly filled plane, and may be far from a real surface's. So may the line-up, where the crystals hardly bond.", "The joined cell has rearranged, moving an atom of F in AlF₃ by 1.5 Å, and another search could end elsewhere.", "Alone, the slab of AlF₃ has rearranged, moving an atom of F by 1.5 Å, much as in the joined cell. Its bare levels are that slab's, and the work is measured against it."]}, "run_times": ["structure search with the learned potential PET-MAD and D3 (228 atoms): 1,088 s on 16 vCPUs (AMD EPYC).", "r²SCAN+rVV10 potentials and edges of a bulk crystal in our DFT code, 2 runs (6 to 8 atoms): 4 to 9 s each on 16 vCPUs (AMD EPYC).", "HSE06 band edges of a bulk crystal in our DFT code, 2 runs (6 to 8 atoms): 10 to 31 s each on 16 vCPUs (Intel Xeon).", "r²SCAN+rVV10 relaxation of a slab in our DFT code, 5 runs (84 to 228 atoms): 41 to 1,310 s each on 16 vCPUs (AMD EPYC).", "r²SCAN+rVV10 single point of a slab in our DFT code, 2 runs (228 atoms): 497 to 1,283 s each on 60 vCPUs (AMD EPYC, Intel Xeon).", "r²SCAN+rVV10 single point of a slab in our DFT code, 3 runs (84 to 144 atoms): 100 to 239 s each on 16 vCPUs (AMD EPYC, Intel Xeon)."]}